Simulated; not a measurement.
{"series": "Adsorption of the hydrides of C, N, O and F on Pt(111), with a quarter layer of O in fcc hollows (2×2)", "what_changes": "the element", "about": "These values are gathered from the members' own records, and the series may have further members that aren't given here. A pair of members is compared in the methods that have both. The methods disagree on it if two put it in opposite orders, each by more than any stated margin, and it's otherwise too close to tell if one is within that margin. Signs are counted likewise. A percentage is null where the mean size is within the margin. Agreement between methods doesn't show that they're right.", "quantities": [{"quantity": "adsorption energy, in eV", "methods_and_checks": ["Plane-wave PAW DFT, with one adsorbate in a periodic slab's cell. A learned potential proposed the poses, r²SCAN+rVV10 relaxed the best, and the other functionals took its lowest structure, which they relaxed again on metals and left as it was elsewhere, so another form may be lower in them. Each value is for the lowest structure found in which the adsorbate stays whole, counted from the clean slab and the free adsorbate, and is negative for binding. A member that reacted in every start, or in effect in its lowest structure, is missing. Reactions weren't searched for and no barrier was calculated, so a member with no remark on a lower product may be only metastable too. Members can also differ in their cell, as each one's coverage shows, and unlike surfaces in their slab's thickness and in how fully they're ended."], "members": [{"member": "CH4", "note": "0.9 per nm²; no bond to the surface; its class is unchecked against measurements", "r²SCAN+rVV10": -0.26, "rev-vdW-DF2": -0.2, "vdW-DF2": -0.18}, {"member": "NH3", "note": "0.9 per nm²; N bonded to the surface's Pt at 2.12 Å; its class is unchecked against measurements", "r²SCAN+rVV10": -1.4, "rev-vdW-DF2": -1.25, "vdW-DF2": -0.93, "RPBE": -0.68}, {"member": "H2O", "note": "0.9 per nm²; O bonded to the surface's Pt at 2.32 Å; its class is unchecked against measurements", "r²SCAN+rVV10": -0.62, "rev-vdW-DF2": -0.48, "vdW-DF2": -0.36, "RPBE": -0.09}, {"member": "HF", "note": "0.9 per nm²; hydrogen-bonded; its class is unchecked against measurements", "r²SCAN+rVV10": -0.32, "rev-vdW-DF2": -0.23, "vdW-DF2": -0.26}], "agreement": {"margin": 0.05, "all methods": {"on_each_member's_sign": {"agree": 4, "disagree": 0}, "on_each_pair's_order": {"agree": 5, "disagree": 0, "too_close_to_tell": 1}}, "rev-vdW-DF2 against r²SCAN+rVV10": {"on_each_member's_sign": {"agree": 4, "disagree": 0}, "on_each_pair's_order": {"agree": 5, "disagree": 0, "too_close_to_tell": 1}, "mean_difference": 0.11, "mean_absolute_difference_as_percent_of_the_mean_size": 16.9, "mean_absolute_difference_in_changes_between_members_as_percent_of_their_mean_size": 8.6}, "vdW-DF2 against r²SCAN+rVV10": {"on_each_member's_sign": {"agree": 4, "disagree": 0}, "on_each_pair's_order": {"agree": 6, "disagree": 0}, "mean_difference": 0.217, "mean_absolute_difference_as_percent_of_the_mean_size": 33.5, "mean_absolute_difference_in_changes_between_members_as_percent_of_their_mean_size": 37.9}, "RPBE against r²SCAN+rVV10": {"on_each_member's_sign": {"agree": 2, "disagree": 0}, "on_each_pair's_order": {"agree": 1, "disagree": 0}, "mean_difference": 0.625, "mean_absolute_difference_as_percent_of_the_mean_size": 61.9, "mean_absolute_difference_in_changes_between_members_as_percent_of_their_mean_size": 24.4}}}]}